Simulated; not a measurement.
{"material": "P-3m1 Sb₂Te(0001) on I-42d AgAlTe₂(101)", "family": "metals on semiconductors and insulators", "design": {"substrate": "AgAlTe2", "film": "Sb2Te", "fit": 1}, "method": "One abrupt interface between two stoichiometric slabs in vacuum, at 0 K, with the film strained to the substrate. Indices are on the axes of each space group's standard setting. Each crystal was relaxed beforehand in r²SCAN+rVV10 in VASP. The learned potential PET-MAD ranked its faces and endings, and with D3 chose the arrangement, and but for magnetic metals and some other magnets set the film's thinning and inner displacements and each slab's far face, which DFT holds as they are. r²SCAN+rVV10 in our DFT code (PAW, 480 eV, dipole correction) relaxed up to 6 Å on each side of the interface, and the same atoms of each slab alone, for up to three pairs of endings. The values are those of the pair with the highest work of separation less the cost of its two cuts, which is the potential's less what the bare slabs gain in DFT. Band edges are those of the unstrained bulk crystals in HSE06, plus any spin–orbit shift from r²SCAN in VASP, lined up by the atoms' potentials in each slab's middle, and followed to the interface along any field there.", "check_against_measurements": {"summary": "The barriers were compared with published measurements on 249 pairs, whatever face was measured and with a pair's two barriers related by its measured gap, and were 0.45 eV off for electrons and 0.53 for holes (root mean square), with the largest misses on wide gaps. Their differences between two substrates under one metal beat predicting none, though for electrons only narrowly without the gaps of over 5 eV, but those between two metals on one substrate didn't: they were 0.44 eV off against 0.38, though 70% of those measured at 0.2 eV or more had the right sign. The works were compared with those of 62 pairs, mostly from liquid drops on ceramics or glass and then raised by 28% (the median by which the solid metals' calculated surface energies exceed their liquids' measured surface tensions), and were 0.76 J/m² too high on average, most of all on nitrides, SiC and diamond, and their differences were worse than predicting none (1.04 against 0.54 J/m²). The dipole is unchecked. Where two metals' barriers were calculated to differ by 0.65 eV or more, the measured difference was typically a third of that, so a ranking of metals is the calculation's, and may not hold in real contacts. The 25 electron barriers that were calculated at 0.6 eV or less, with 1.5 eV or more for holes, were 0.5 eV too low on average. About a fifth of the library was added after this comparison: most of its magnets, ordered alloys and semimetals, every crystal of over 24 atoms, and those with Pr, Nd or a noble gas. Eleven electron barriers with those metals, seven of them Cr's, were then 0.77 eV off, or 0.43 without Cr on BN, which was 2.2 eV too low. Three more were stopped unfinished.", "properties": {"electron barrier": {"bar": "missed, with an error in a change of substrate of 0.63 eV, against a bar of 0.40 and 1.31 for predicting no change", "least_change_taken_as_resolved": "0.65 eV"}, "hole barrier": {"bar": "missed, with an error in a change of substrate of 0.80 eV, against a bar of 0.40 and 1.71 for predicting no change", "least_change_taken_as_resolved": "0.8 eV"}}, "failed": {"a barrier's change between two metals on one substrate": "an error of 0.44 eV, against a bar of 0.40 and 0.38 for predicting no change", "work of separation": "an error in a change of 1.04 J/m², against a bar of 0.45 and 0.54 for predicting no change"}}, "known_limit": "Against measurements of liquid metals on crystals with a gap, this method's works of separation did worse than predicting no change. They are those of ideal, clean faces, and can be many times the measured ones, above all on diamond, SiC and nitrides. Our DFT code often warns that a k-mesh, which is shifted off Γ, lacks the crystal's symmetry. For 107 bulk crystals with that warning, the HSE06 gaps were within 0.1 eV of VASP's. Its effect on the slabs is untested.", "warnings": ["Nothing tests how far the two crystals would react in time, or whether this interface could be grown. Other faces, endings or oxygen contents can give very different values."], "caution": "Some of these results are doubtful; see the notes after them.", "substrate": {"formula": "AgAlTe2", "space_group": "I-42d", "lattice_lengths_A": [6.338, 6.338, 12.03], "face": "(101)", "cells_in_the_ending": 1, "outer_planes_before_relaxing": "Ag, Te at 0.7 Å, Ag at 1.4 Å, Te at 2.2 Å", "on_the_relaxed_bare_face": "each element's outermost atom lies at a depth of 0.0 Å for Te, 0.7 Å for Ag and 2.3 Å for Al", "hse06_gap_eV": 1.96, "r2scan_rvv10_gap_without_spin_orbit_coupling_eV": 1.71, "spin_orbit_coupling_included": true, "bare_ionisation_energy_eV": 5.44, "bare_electron_affinity_eV": 3.48}, "film": {"formula": "Sb2Te", "space_group": "P-3m1", "lattice_lengths_A": [4.316, 4.316, 17.768], "face": "(0001)", "cells_in_the_ending": 1, "outer_planes_before_relaxing": "Sb, Sb at 1.5 Å", "on_the_relaxed_bare_face": "each element's outermost atom lies at a depth of 0.0 Å for Sb and 7.9 Å for Te", "note": "The lattice lengths are the unstrained crystal's, and the bare levels the strained film's.", "bare_work_function_eV": 4.37}, "fit": "8 cells of Sb₂Te(0001) on 3 of AgAlTe₂(101), with [1-100] along [11-1], in 129.3 Å² and 168 atoms; the film is strained by +1.7% and −1.5% in the plane and +0.1% along its normal", "values": {"electron_barrier_eV": 1.11, "hole_barrier_eV": 0.86, "work_of_separation_J_per_m2": 0.27, "shortest_distance_across_A": 2.77, "interface_dipole_eV": -0.21}, "standard_errors": {}, "definitions": {"electron_barrier_eV": "The substrate's conduction edge less the Fermi level.", "hole_barrier_eV": "The Fermi level less the substrate's valence edge.", "work_of_separation_J_per_m2": "The energy to part the interface into two relaxed slabs, with the film still strained.", "shortest_distance_across_A": "The shortest distance between an atom of the substrate and one of the film.", "interface_dipole_eV": "How far joining raises the film's levels against the substrate's, from where a common vacuum level puts them."}, "search": ["the learned potential PET-MAD, with D3's dispersion, relaxed 64 placings of 4 pairs of endings, and has a work of separation of 0.30 J/m² for this one", "AgAlTe₂ ends, before relaxing and in one cell of its face, in Ag, Te at 0.7 Å, Ag at 1.4 Å, Te at 2.2 Å", "Sb₂Te ends, before relaxing and in one cell of its face, in Sb, Sb at 1.5 Å"], "other_endings": ["in the same DFT with Sb₂Te ending in Te, Sb at 1.7 Å, which ranks 0.05 J/m² behind: electron barrier 1.18 eV, hole barrier 0.79 eV, dipole −0.21 eV and work of separation 0.22 J/m², with a bare work function of 4.44 eV for Sb₂Te and Te–Ag nearest across (its joined cell's furthest atom, of Ag, moved 1.04 Å; less sure, for a rearranged bare slab)", "in the same DFT with AgAlTe₂ ending in Te, Al at 0.6 Å, Te at 1.3 Å, Al at 2.0 Å, which ranks 0.06 J/m² behind: electron barrier 1.32 eV, hole barrier 0.65 eV, dipole −0.53 eV and work of separation 0.21 J/m², with a bare ionisation energy of 5.55 eV for AgAlTe₂ and Sb–Al nearest across (its joined cell's furthest atom, of Te, moved 0.69 Å)"], "bonding": "shortest distance across 2.77 Å (Sb–Ag, the film's atom first); contacts within 1.17 times their covalent radii and 0.7 Å of both atoms' shortest: Sb–Ag 2.3 per nm² at 2.77–2.87 Å", "structure": {"cell_A": [[-3.169, 6.799, 0.0], [-15.844, -6.799, 0.0], [0.0, 0.0, 53.76]], "symbols": "Te Al Te Al Te Ag Te Ag Te Al Te Al Te Ag Te Ag Te Al Te Al Te Ag Te Ag Te Al Te Al Te Ag Te Ag Te Al Te Al Te Ag Te Ag Te Al Te Al Te Ag Te Ag Te Al Te Al Te Ag Te Ag Te Al Te Al Te Ag Te Ag Te Al Te Al Te Ag Te Ag Te Al Te Al Te Ag Te Ag Te Al Te Al Te Ag Te Ag Te Al Te Al Te Ag Te Ag Te Sb Te Sb Te Sb Sb Sb Sb Te Sb Te Sb Te Sb Sb Sb Sb Te Sb Te Sb Te Sb Sb Sb Sb Te Sb Te Sb Te Sb Sb Sb Sb Te Sb Te Sb Te Sb Sb Sb Sb Te Sb Te Sb Te Sb Sb Sb Sb Te Sb Te Sb Te Sb Sb Sb Sb Te Sb Te Sb Te Sb Sb Sb Sb", "substrate_atoms": 96, "positions_from_the_learned_potential_A": [[-11.02, 1.18, 7.45], [-9.92, 3.09, 8.7], [-4.7, 5.38, 8.41], [-6.33, 0.51, 9.33], [-7.79, 2.64, 10.06], [-6.19, 4.86, 10.7], [-11.24, -0.02, 11.48], [-9.53, 2.06, 12.16], [-4.75, 4.2, 13.0], [-6.34, -0.59, 13.58], [-7.79, 1.48, 14.29], [-6.34, 3.55, 14.99], [-4.75, -1.24, 15.57], [-9.51, 0.89, 16.39], [-11.22, 2.96, 17.09], [-6.34, -1.77, 17.79], [-7.92, 0.36, 18.6], [-6.34, 2.37, 19.19], [-7.79, 4.44, 19.89], [-3.17, -0.29, 20.59], [-11.09, 1.72, 21.18], [-9.51, 3.84, 22.0], [-4.88, 5.91, 22.7], [-6.34, 1.18, 23.4], [-7.9, 3.35, 24.19], [-6.33, 5.35, 24.8], [-10.91, 0.62, 25.48], [-9.44, 2.7, 26.19], [-4.65, 4.81, 26.75], [-12.93, 0.5, 27.27], [-8.37, 2.08, 28.42], [-6.0, 3.37, 28.57], [-4.68, 1.18, 7.45], [-3.58, 3.09, 8.7], [-14.21, -1.42, 8.41], [-15.84, -6.29, 9.33], [-1.45, 2.64, 10.06], [-15.7, -1.94, 10.7], [-4.9, -0.02, 11.48], [-3.19, 2.06, 12.16], [-14.26, -2.6, 13.0], [-3.17, 6.21, 13.58], [-1.46, 1.48, 14.29], [-15.84, -3.25, 14.99], [-17.43, -1.24, 15.57], [-3.17, 0.89, 16.39], [-4.88, 2.96, 17.09], [-3.17, 5.03, 17.79], [-1.58, 0.36, 18.6], [-15.84, -4.43, 19.19], [-17.3, -2.36, 19.89], [-15.84, -0.29, 20.59], [-4.75, 1.72, 21.18], [-3.17, 3.84, 22.0], [-14.39, -0.89, 22.7], [-15.84, -5.61, 23.4], [-17.38, -3.45, 24.16], [-15.8, -1.49, 24.83], [-4.58, 0.66, 25.48], [-3.1, 2.76, 26.14], [-14.18, -2.07, 26.84], [-6.59, 0.42, 27.29], [-2.13, 2.14, 28.43], [-15.4, -3.75, 28.67], [-14.19, -5.62, 7.45], [-13.09, -3.71, 8.7], [-7.87, -1.42, 8.41], [-12.67, 0.51, 9.33], [-10.96, -4.16, 10.06], [-9.36, -1.94, 10.7], [-17.58, -0.02, 11.48], [-12.7, -4.74, 12.16], [-7.92, -2.6, 13.0], [-12.68, -0.59, 13.58], [-14.13, 1.48, 14.29], [-9.51, -3.25, 14.99], [-11.09, -1.24, 15.57], [-15.84, 0.89, 16.39], [-14.39, -3.84, 17.09], [-12.68, -1.77, 17.79], [-14.26, 0.36, 18.6], [-12.68, 2.37, 19.19], [-10.96, -2.36, 19.89], [-9.51, -0.29, 20.59], [-14.26, -5.08, 21.18], [-12.68, -2.95, 22.0], [-8.05, -0.89, 22.7], [-12.68, 1.18, 23.4], [-11.07, -3.48, 24.21], [-9.49, -1.49, 24.81], [-17.27, 0.61, 25.46], [-12.65, -4.12, 26.21], [-7.89, -2.09, 26.83], [-0.31, 0.54, 27.24], [-11.78, -4.99, 28.48], [-9.62, -3.37, 28.47], [-7.28, 1.02, 46.31], [-8.75, -0.97, 44.64], [-6.27, -1.28, 42.68], [-7.37, 0.96, 40.76], [-8.83, -1.03, 39.07], [-6.29, -1.29, 36.51], [-7.37, 0.97, 34.99], [-8.78, -1.01, 32.74], [-6.36, -1.33, 31.12], [-11.24, -0.68, 46.31], [-12.71, -2.67, 44.64], [-10.23, -2.98, 42.68], [-11.33, -0.74, 40.76], [-12.79, -2.73, 39.07], [-10.26, -2.99, 36.51], [-11.33, -0.74, 35.0], [-12.82, -2.72, 32.66], [-10.22, -3.0, 31.24], [-7.68, -3.23, 46.31], [-12.31, 1.58, 44.64], [-9.84, 1.27, 42.68], [-7.76, -3.29, 40.76], [-12.39, 1.52, 39.07], [-9.86, 1.26, 36.51], [-7.76, -3.28, 34.99], [-12.47, 1.49, 32.76], [-10.02, 1.17, 31.21], [-15.2, -2.38, 46.31], [-16.67, -4.37, 44.64], [-14.2, -4.68, 42.68], [-15.29, -2.44, 40.76], [-16.75, -4.43, 39.07], [-14.22, -4.69, 36.51], [-15.29, -2.42, 34.98], [-16.82, -4.45, 32.7], [-14.37, -4.67, 31.14], [-11.64, -4.93, 46.31], [-16.27, -0.12, 44.64], [-13.8, -0.43, 42.68], [-11.72, -4.99, 40.76], [-16.35, -0.18, 39.07], [-13.82, -0.44, 36.51], [-11.72, -4.99, 34.99], [-16.37, -0.19, 32.63], [-13.87, -0.49, 31.13], [-3.32, 2.72, 46.31], [-4.79, 0.73, 44.64], [-2.31, 0.42, 42.68], [-3.41, 2.66, 40.76], [-4.86, 0.67, 39.07], [-2.33, 0.41, 36.51], [-3.4, 2.67, 35.0], [-4.86, 0.59, 32.71], [-2.37, 0.25, 31.22], [-15.6, -6.63, 46.31], [-4.39, 4.97, 44.64], [-17.76, -2.13, 42.68], [-15.69, -6.68, 40.76], [-4.47, 4.92, 39.07], [-17.78, -2.14, 36.51], [-15.69, -6.68, 35.0], [-4.42, 4.89, 32.82], [-17.86, -2.19, 31.16], [-3.72, -1.53, 46.31], [-8.35, 3.27, 44.64], [-5.88, 2.97, 42.68], [-3.8, -1.59, 40.76], [-8.43, 3.22, 39.07], [-5.9, 2.96, 36.51], [-3.8, -1.59, 35.0], [-8.49, 3.21, 32.65], [-5.88, 2.94, 31.3]], "relaxed_positions_A": [[-11.02, 1.18, 7.45], [-9.92, 3.09, 8.7], [-4.7, 5.38, 8.41], [-6.33, 0.51, 9.33], [-7.79, 2.64, 10.06], [-6.19, 4.86, 10.7], [-11.24, -0.02, 11.48], [-9.53, 2.06, 12.16], [-4.75, 4.2, 13.0], [-6.34, -0.59, 13.58], [-7.79, 1.48, 14.29], [-6.34, 3.55, 14.99], [-4.75, -1.24, 15.57], [-9.51, 0.89, 16.39], [-11.22, 2.96, 17.09], [-6.34, -1.77, 17.79], [-7.92, 0.36, 18.6], [-6.34, 2.37, 19.19], [-7.79, 4.44, 19.89], [-3.17, -0.29, 20.59], [-11.09, 1.72, 21.18], [-9.51, 3.84, 22.0], [-4.88, 5.91, 22.7], [-6.34, 1.18, 23.4], [-7.9, 3.35, 24.18], [-6.34, 5.35, 24.81], [-10.92, 0.62, 25.47], [-9.44, 2.7, 26.18], [-4.67, 4.79, 26.75], [-12.92, 0.48, 27.27], [-8.38, 2.06, 28.41], [-6.03, 3.34, 28.57], [-4.68, 1.18, 7.45], [-3.58, 3.09, 8.7], [-14.21, -1.42, 8.41], [-15.84, -6.29, 9.33], [-1.45, 2.64, 10.06], [-15.7, -1.94, 10.7], [-4.9, -0.02, 11.48], [-3.19, 2.06, 12.16], [-14.26, -2.6, 13.0], [-3.17, 6.21, 13.58], [-1.46, 1.48, 14.29], [-15.84, -3.25, 14.99], [-17.43, -1.24, 15.57], [-3.17, 0.89, 16.39], [-4.88, 2.96, 17.09], [-3.17, 5.03, 17.79], [-1.58, 0.36, 18.6], [-15.84, -4.43, 19.19], [-17.3, -2.36, 19.89], [-15.84, -0.29, 20.59], [-4.75, 1.72, 21.18], [-3.17, 3.84, 22.0], [-14.39, -0.89, 22.7], [-15.84, -5.61, 23.4], [-17.37, -3.45, 24.15], [-15.8, -1.49, 24.84], [-4.58, 0.67, 25.48], [-3.09, 2.76, 26.15], [-14.18, -2.09, 26.84], [-6.6, 0.39, 27.26], [-2.11, 2.15, 28.43], [-15.37, -3.81, 28.64], [-14.19, -5.62, 7.45], [-13.09, -3.71, 8.7], [-7.87, -1.42, 8.41], [-12.67, 0.51, 9.33], [-10.96, -4.16, 10.06], [-9.36, -1.94, 10.7], [-17.58, -0.02, 11.48], [-12.7, -4.74, 12.16], [-7.92, -2.6, 13.0], [-12.68, -0.59, 13.58], [-14.13, 1.48, 14.29], [-9.51, -3.25, 14.99], [-11.09, -1.24, 15.57], [-15.84, 0.89, 16.39], [-14.39, -3.84, 17.09], [-12.68, -1.77, 17.79], [-14.26, 0.36, 18.6], [-12.68, 2.37, 19.19], [-10.96, -2.36, 19.89], [-9.51, -0.29, 20.59], [-14.26, -5.08, 21.18], [-12.68, -2.95, 22.0], [-8.05, -0.89, 22.7], [-12.68, 1.18, 23.4], [-11.07, -3.48, 24.21], [-9.49, -1.49, 24.82], [-17.28, 0.61, 25.45], [-12.64, -4.13, 26.21], [-7.89, -2.1, 26.83], [-0.31, 0.5, 27.24], [-11.77, -5.01, 28.47], [-9.62, -3.38, 28.47], [-7.26, 1.02, 46.36], [-8.73, -0.98, 44.69], [-6.25, -1.28, 42.72], [-7.34, 0.96, 40.81], [-8.8, -1.03, 39.12], [-6.27, -1.29, 36.56], [-7.34, 0.97, 35.03], [-8.78, -0.99, 32.78], [-6.37, -1.3, 31.13], [-11.22, -0.68, 46.36], [-12.69, -2.68, 44.69], [-10.21, -2.98, 42.72], [-11.31, -0.74, 40.81], [-12.76, -2.73, 39.12], [-10.23, -2.99, 36.56], [-11.31, -0.73, 35.04], [-12.81, -2.72, 32.65], [-10.22, -2.96, 31.25], [-7.66, -3.23, 46.36], [-12.29, 1.57, 44.69], [-9.82, 1.27, 42.72], [-7.74, -3.29, 40.81], [-12.37, 1.52, 39.12], [-9.84, 1.26, 36.56], [-7.75, -3.28, 35.03], [-12.47, 1.5, 32.77], [-10.01, 1.18, 31.23], [-15.18, -2.38, 46.36], [-16.65, -4.38, 44.69], [-14.17, -4.68, 42.72], [-15.27, -2.44, 40.81], [-16.73, -4.43, 39.12], [-14.19, -4.69, 36.56], [-15.27, -2.43, 35.02], [-16.82, -4.43, 32.7], [-14.36, -4.66, 31.15], [-11.62, -4.93, 46.36], [-16.25, -0.13, 44.69], [-13.78, -0.43, 42.72], [-11.7, -4.99, 40.81], [-16.33, -0.18, 39.12], [-13.8, -0.44, 36.56], [-11.7, -4.98, 35.02], [-16.37, -0.18, 32.62], [-13.86, -0.47, 31.13], [-3.3, 2.72, 46.36], [-4.76, 0.72, 44.69], [-2.29, 0.42, 42.72], [-3.38, 2.66, 40.81], [-4.84, 0.67, 39.12], [-2.31, 0.41, 36.56], [-3.4, 2.67, 35.04], [-4.87, 0.6, 32.71], [-2.37, 0.25, 31.24], [-15.58, -6.63, 46.36], [-4.37, 4.97, 44.69], [-17.74, -2.13, 42.72], [-15.66, -6.69, 40.81], [-4.45, 4.92, 39.12], [-17.76, -2.14, 36.56], [-15.67, -6.67, 35.04], [-4.43, 4.91, 32.87], [-17.89, -2.16, 31.17], [-3.69, -1.53, 46.36], [-8.33, 3.27, 44.69], [-5.85, 2.97, 42.72], [-3.78, -1.59, 40.81], [-8.41, 3.22, 39.12], [-5.88, 2.96, 36.56], [-3.78, -1.59, 35.04], [-8.49, 3.21, 32.65], [-5.88, 2.97, 31.31]], "largest_force_eV_per_A": 0.039}, "notes_on_the_results": {"warnings": ["Sb₂Te has few states at its Fermi level, which its faces, strain or doping can therefore move, and it's calculated without spin–orbit coupling.", "The joined cell has rearranged, moving an atom of Ag in AgAlTe₂ by 1.3 Å, and another search could end elsewhere.", "Alone, the slab of AgAlTe₂ has rearranged, moving an atom of Ag by 1.3 Å. Its bare levels are that slab's, and the work is measured against it."]}, "run_times": ["structure search with the learned potential PET-MAD and D3 (168 atoms): 338 s on 16 vCPUs (AMD EPYC).", "r²SCAN+rVV10 potentials and edges of a bulk crystal in our DFT code (8 atoms): 5 s on 16 vCPUs (AMD EPYC).", "HSE06 band edges of a bulk crystal in our DFT code (8 atoms): 17 s on 16 vCPUs (AMD EPYC).", "r²SCAN+rVV10 relaxation of a slab in our DFT code, 7 runs (72 to 168 atoms): 104 to 786 s each on 16 vCPUs (Intel Xeon).", "r²SCAN+rVV10 single point of a slab in our DFT code, 5 runs (96 to 168 atoms): 259 to 981 s each on 60 vCPUs (Intel Xeon).", "r²SCAN+rVV10 single point of a slab in our DFT code, 2 runs (72 atoms): 471 to 530 s each on 16 vCPUs (Intel Xeon)."]}